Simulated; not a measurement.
{"material": "Pnna GeAsSe(001) on P4₂/nmc HgI₂(001)", "family": "junctions of semiconductors and insulators", "design": {"substrate": "HgI2", "film": "GeAsSe", "fit": 1}, "method": "One abrupt interface between two stoichiometric slabs in vacuum, at 0 K, with the film strained to the substrate. Indices are on the axes of each space group's standard setting. Each crystal was relaxed beforehand in r²SCAN+rVV10 in VASP. The learned potential PET-MAD ranked its faces and endings, and with D3 chose the arrangement, and but for magnetic metals and some other magnets set the film's thinning and inner displacements and each slab's far face, which DFT holds as they are. r²SCAN+rVV10 in our DFT code (PAW, 480 eV, dipole correction) relaxed up to 6 Å on each side of the interface, and the same atoms of each slab alone, for up to three pairs of endings. The values are those of the pair with the highest work of separation less the cost of its two cuts, which is the potential's less what the bare slabs gain in DFT. Band edges are those of the unstrained bulk crystals in HSE06, plus any spin–orbit shift from r²SCAN in VASP, lined up by the atoms' potentials in each slab's middle, and followed to the interface along any field there.", "check_against_measurements": {"summary": "The valence offsets were compared with published measurements on 103 pairs, whatever face was measured, and the conduction offsets on 40, many of them derived from measured gaps. They were 0.91 and 0.93 eV off (root mean square). Half of the valence offsets were within 0.38 eV, but 19 missed by over 1 eV, and the worst by 3.9 eV. Sorted afterwards, those with a face that is said to be made neutral by a partly filled plane, or with a warning of a field, did no better than predicting no change, and those with a gap of over 6 eV were about 1.2 eV off. The work and the dipole are unchecked. About a fifth of the library was added after this comparison: most of its magnets, ordered alloys and semimetals, every crystal of over 24 atoms, and those with Pr, Nd or a noble gas.", "properties": {"valence offset": {"bar": "missed, with a mean error in a change of 0.92 eV, against a bar of 0.35 and 1.76 for predicting no change", "least_change_taken_as_resolved": "0.95 eV"}, "conduction offset": {"bar": "missed, with a mean error in a change of 0.70 eV, against a bar of 0.35 and 1.42 for predicting no change", "least_change_taken_as_resolved": "0.95 eV"}}}, "warnings": ["Nothing tests how far the two crystals would react in time, or whether this interface could be grown. Other faces, endings or oxygen contents can give very different values."], "substrate": {"formula": "HgI2", "space_group": "P4_2/nmc", "lattice_lengths_A": [4.403, 4.403, 12.571], "face": "(001)", "cells_in_the_ending": 1, "outer_planes_before_relaxing": "I, Hg at 1.8 Å", "on_the_relaxed_bare_face": "each element's outermost atom lies at a depth of 0.0 Å for I and 1.8 Å for Hg", "hse06_gap_eV": 1.77, "r2scan_rvv10_gap_without_spin_orbit_coupling_eV": 1.47, "spin_orbit_coupling_included": true, "bare_ionisation_energy_eV": 6.25, "bare_electron_affinity_eV": 4.48}, "film": {"formula": "GeAsSe", "space_group": "Pnna", "lattice_lengths_A": [5.091, 10.189, 11.843], "face": "(001)", "cells_in_the_ending": 1, "outer_planes_before_relaxing": "As₂Se₂, Ge₃ at 1.6 Å, Ge at 1.8 Å", "on_the_relaxed_bare_face": "each element's outermost atom lies at a depth of 0.0 Å for Se, 0.2 Å for As and 1.5 Å for Ge", "note": "The lattice lengths are the unstrained crystal's, and the bare levels the strained film's.", "hse06_gap_eV": 2.28, "r2scan_rvv10_gap_without_spin_orbit_coupling_eV": 1.83, "spin_orbit_coupling_included": true, "bare_ionisation_energy_eV": 5.92, "bare_electron_affinity_eV": 3.65}, "fit": "2 cells of GeAsSe(001) on 5 of HgI₂(001), with [010] along [120], in 96.9 Å² and 156 atoms; the film is strained by −3.3% and −3.4% in the plane and +3.4% along its normal", "values": {"valence_offset_eV": 0.24, "conduction_offset_eV": 0.74, "work_of_separation_J_per_m2": 0.19, "shortest_distance_across_A": 3.73, "interface_dipole_eV": -0.09, "alignment": "staggered (type II), with the lower conduction edge in HgI₂ and the higher valence edge in GeAsSe"}, "standard_errors": {}, "definitions": {"valence_offset_eV": "The film's valence edge less the substrate's.", "conduction_offset_eV": "The film's conduction edge less the substrate's.", "work_of_separation_J_per_m2": "The energy to part the interface into two relaxed slabs, with the film still strained.", "shortest_distance_across_A": "The shortest distance between an atom of the substrate and one of the film.", "interface_dipole_eV": "How far joining raises the film's levels against the substrate's, from where a common vacuum level puts them."}, "search": ["the learned potential PET-MAD, with D3's dispersion, relaxed 30 placings, and has a work of separation of 0.20 J/m² for this one", "HgI₂ ends, before relaxing and in one cell of its face, in I, Hg at 1.8 Å", "GeAsSe ends, before relaxing and in one cell of its face, in As₂Se₂, Ge₃ at 1.6 Å, Ge at 1.8 Å"], "other_endings": [], "bonding": "shortest distance across 3.73 Å (As–I, the film's atom first); contacts within 1.17 times their covalent radii and 0.7 Å of both atoms' shortest: none", "structure": {"cell_A": [[4.403, 8.805, 0.0], [-8.805, 4.403, 0.0], [0.0, 0.0, 60.48]], "symbols": "I Hg I I Hg I I Hg I I Hg I I Hg I I Hg I I Hg I I Hg I I Hg I I Hg I I Hg I I Hg I I Hg I I Hg I I Hg I I Hg I I Hg I I Hg I I Hg I I Hg I Se Se As As Ge Ge Ge Ge As As Se Se Se Se As As Ge Ge Ge Ge As As Se Se Se Se As As Ge Ge Ge Ge As As Se Se Se Se As As Ge Ge Ge Ge As As Se Se Se Se As As Ge Ge Ge Ge As As Se Se Se Se As As Ge Ge Ge Ge As As Se Se Se Se As As Ge Ge Ge Ge As As Se Se Se Se As As Ge Ge Ge Ge As As Se Se", "substrate_atoms": 60, "positions_from_the_learned_potential_A": [[-2.19, 4.4, 6.62], [-4.39, 4.4, 8.39], [-4.39, 6.6, 10.16], [-2.2, 4.4, 12.8], [-2.2, 6.6, 14.57], [-4.4, 6.6, 16.34], [-2.2, 4.4, 19.09], [-4.4, 4.4, 20.86], [-4.4, 6.6, 22.63], [-2.22, 4.41, 25.3], [-2.24, 6.59, 27.08], [-4.42, 6.65, 28.87], [-2.19, 8.8, 6.62], [-4.39, 8.8, 8.39], [-4.39, 11.0, 10.16], [-2.2, 8.81, 12.8], [-2.2, 11.01, 14.57], [-4.4, 11.01, 16.34], [-2.2, 8.81, 19.09], [-4.4, 8.81, 20.86], [-4.4, 11.01, 22.63], [-2.22, 8.79, 25.3], [-2.18, 11.0, 27.02], [-4.43, 11.08, 28.77], [-6.59, 4.4, 6.62], [-8.79, 4.4, 8.39], [0.01, 2.2, 10.16], [-6.6, 4.4, 12.8], [-6.6, 6.6, 14.57], [0.0, 2.2, 16.34], [-6.6, 4.4, 19.09], [0.0, 0.0, 20.86], [0.0, 2.2, 22.63], [-6.62, 4.41, 25.29], [-6.59, 6.59, 27.07], [0.01, 2.24, 28.85], [-6.59, 8.8, 6.62], [0.01, 4.4, 8.39], [0.01, 6.6, 10.16], [2.2, 4.4, 12.8], [2.2, 6.6, 14.57], [-0.0, 6.6, 16.34], [2.2, 4.4, 19.09], [0.0, 4.4, 20.86], [-0.0, 6.6, 22.63], [2.18, 4.38, 25.28], [2.17, 6.6, 26.99], [0.0, 6.58, 28.82], [2.22, 8.8, 6.62], [0.01, 8.8, 8.39], [-4.39, 2.2, 10.16], [2.2, 8.81, 12.8], [-2.2, 2.2, 14.57], [0.0, 11.01, 16.34], [2.2, 8.81, 19.09], [0.0, 8.81, 20.86], [0.0, 11.01, 22.63], [2.18, 8.81, 25.26], [-2.15, 2.19, 27.03], [-4.38, 2.2, 28.78], [-0.18, 5.81, 53.86], [0.07, 2.26, 53.86], [-3.29, 12.11, 53.62], [3.17, 6.97, 53.62], [-0.05, 4.03, 52.34], [-7.94, 5.22, 52.16], [-5.38, 9.46, 52.16], [2.14, 8.44, 51.97], [-6.26, 6.17, 50.71], [1.75, 4.1, 50.71], [0.66, 7.47, 50.46], [-0.77, 0.61, 50.46], [-7.37, 3.89, 47.7], [2.85, 6.37, 47.71], [-0.46, 5.19, 47.48], [0.34, 2.87, 47.48], [-4.46, 11.73, 46.18], [1.22, 6.15, 46.01], [-1.33, 1.92, 46.01], [-6.66, 7.34, 45.84], [0.98, 8.05, 44.54], [3.32, 8.82, 44.54], [-6.55, 5.56, 44.32], [2.05, 4.71, 44.32], [-0.16, 5.81, 41.58], [0.05, 2.26, 41.58], [-3.28, 12.12, 41.36], [3.18, 6.96, 41.36], [-0.05, 4.03, 40.06], [-7.93, 5.22, 39.89], [-5.38, 9.45, 39.89], [2.14, 8.44, 39.71], [-6.26, 6.17, 38.42], [1.75, 4.09, 38.42], [0.65, 7.47, 38.19], [-0.76, 0.59, 38.19], [-7.41, 3.95, 35.46], [2.83, 6.35, 35.41], [-0.44, 5.19, 35.15], [0.36, 2.87, 35.13], [-4.47, 11.75, 33.93], [1.23, 6.14, 33.68], [-1.34, 1.93, 33.69], [-6.64, 7.34, 33.5], [0.96, 8.09, 32.27], [3.32, 8.81, 32.25], [-6.52, 5.54, 32.02], [2.03, 4.7, 31.97], [-4.59, 8.01, 53.86], [-4.33, 4.46, 53.86], [1.12, 9.91, 53.62], [-1.23, 9.17, 53.62], [-4.46, 6.23, 52.34], [-3.54, 3.02, 52.16], [-0.97, 7.26, 52.16], [-2.26, 10.64, 51.97], [-1.86, 3.97, 50.71], [-2.65, 6.3, 50.71], [-3.75, 9.67, 50.46], [-5.17, 2.81, 50.46], [-2.97, 1.69, 47.7], [-1.55, 8.57, 47.71], [-4.86, 7.4, 47.48], [-4.06, 5.07, 47.48], [-0.06, 9.53, 46.18], [-3.18, 8.35, 46.01], [-5.74, 4.12, 46.01], [-2.26, 5.13, 45.84], [-3.42, 10.25, 44.54], [-1.08, 11.02, 44.54], [-2.15, 3.36, 44.32], [-2.36, 6.91, 44.32], [-4.56, 8.01, 41.58], [-4.36, 4.46, 41.58], [1.12, 9.92, 41.36], [-1.22, 9.16, 41.36], [-4.46, 6.24, 40.06], [-3.53, 3.02, 39.89], [-0.98, 7.25, 39.89], [-2.26, 10.64, 39.71], [-1.86, 3.97, 38.42], [-2.65, 6.3, 38.42], [-3.75, 9.67, 38.19], [-5.17, 2.79, 38.19], [-2.93, 1.73, 35.43], [-1.51, 8.54, 35.49], [-4.87, 7.4, 35.18], [-4.06, 5.08, 35.19], [-0.04, 9.53, 33.96], [-3.14, 8.35, 33.79], [-5.77, 4.12, 33.77], [-2.26, 5.13, 33.54], [-3.42, 10.25, 32.33], [-1.09, 11.01, 32.34], [-2.16, 3.37, 32.0], [-2.35, 6.93, 32.06]], "relaxed_positions_A": [[-2.19, 4.4, 6.62], [-4.39, 4.4, 8.39], [-4.39, 6.6, 10.16], [-2.2, 4.4, 12.8], [-2.2, 6.6, 14.57], [-4.4, 6.6, 16.34], [-2.2, 4.4, 19.09], [-4.4, 4.4, 20.86], [-4.4, 6.6, 22.63], [-2.21, 4.41, 25.3], [-2.24, 6.6, 27.08], [-4.42, 6.64, 28.87], [-2.19, 8.8, 6.62], [-4.39, 8.8, 8.39], [-4.39, 11.0, 10.16], [-2.2, 8.81, 12.8], [-2.2, 11.01, 14.57], [-4.4, 11.01, 16.34], [-2.2, 8.81, 19.09], [-4.4, 8.81, 20.86], [-4.4, 11.01, 22.63], [-2.22, 8.79, 25.3], [-2.19, 11.0, 27.04], [-4.43, 11.07, 28.78], [-6.59, 4.4, 6.62], [-8.79, 4.4, 8.39], [0.01, 2.2, 10.16], [-6.6, 4.4, 12.8], [-6.6, 6.6, 14.57], [0.0, 2.2, 16.34], [-6.6, 4.4, 19.09], [0.0, 0.0, 20.86], [0.0, 2.2, 22.63], [-6.61, 4.41, 25.3], [-6.59, 6.59, 27.08], [0.01, 2.23, 28.86], [-6.59, 8.8, 6.62], [0.01, 4.4, 8.39], [0.01, 6.6, 10.16], [2.2, 4.4, 12.8], [2.2, 6.6, 14.57], [0.0, 6.6, 16.34], [2.2, 4.4, 19.09], [0.0, 4.4, 20.86], [0.0, 6.6, 22.63], [2.18, 4.38, 25.29], [2.16, 6.6, 27.01], [-0.01, 6.57, 28.82], [2.22, 8.8, 6.62], [0.01, 8.8, 8.39], [-4.39, 2.2, 10.16], [2.2, 8.81, 12.8], [-2.2, 2.2, 14.57], [0.0, 11.01, 16.34], [2.2, 8.81, 19.09], [0.0, 8.81, 20.86], [0.0, 11.01, 22.63], [2.19, 8.81, 25.27], [-2.15, 2.19, 27.04], [-4.38, 2.19, 28.79], [-0.18, 5.81, 53.83], [0.08, 2.27, 53.84], [-3.28, 12.12, 53.6], [3.18, 6.97, 53.6], [-0.05, 4.04, 52.32], [-7.94, 5.22, 52.14], [-5.37, 9.46, 52.14], [2.15, 8.45, 51.95], [-6.26, 6.17, 50.68], [1.75, 4.1, 50.68], [0.66, 7.47, 50.44], [-0.76, 0.61, 50.44], [-7.37, 3.9, 47.68], [2.86, 6.37, 47.68], [-0.45, 5.2, 47.46], [0.34, 2.87, 47.45], [-4.46, 11.74, 46.16], [1.22, 6.15, 45.99], [-1.33, 1.92, 45.98], [-6.66, 7.34, 45.81], [0.98, 8.06, 44.51], [3.32, 8.82, 44.51], [-6.55, 5.57, 44.29], [2.05, 4.72, 44.29], [-0.15, 5.82, 41.55], [0.05, 2.26, 41.55], [-3.28, 12.12, 41.34], [3.19, 6.96, 41.34], [-0.05, 4.04, 40.04], [-7.93, 5.22, 39.87], [-5.38, 9.46, 39.86], [2.15, 8.44, 39.69], [-6.26, 6.17, 38.4], [1.75, 4.1, 38.39], [0.66, 7.47, 38.17], [-0.76, 0.6, 38.17], [-7.39, 3.93, 35.46], [2.82, 6.36, 35.4], [-0.45, 5.18, 35.15], [0.37, 2.88, 35.14], [-4.47, 11.76, 33.94], [1.21, 6.15, 33.68], [-1.32, 1.92, 33.69], [-6.64, 7.35, 33.5], [0.97, 8.1, 32.27], [3.32, 8.8, 32.25], [-6.51, 5.52, 32.04], [2.03, 4.72, 31.98], [-4.58, 8.01, 53.83], [-4.33, 4.47, 53.84], [1.12, 9.92, 53.6], [-1.23, 9.17, 53.6], [-4.45, 6.24, 52.32], [-3.54, 3.02, 52.14], [-0.97, 7.26, 52.14], [-2.26, 10.65, 51.95], [-1.86, 3.97, 50.68], [-2.65, 6.3, 50.68], [-3.74, 9.67, 50.44], [-5.17, 2.81, 50.44], [-2.96, 1.7, 47.68], [-1.54, 8.57, 47.68], [-4.85, 7.4, 47.46], [-4.06, 5.07, 47.45], [-0.05, 9.54, 46.16], [-3.18, 8.35, 45.99], [-5.73, 4.12, 45.98], [-2.25, 5.14, 45.81], [-3.42, 10.26, 44.51], [-1.08, 11.02, 44.51], [-2.15, 3.36, 44.29], [-2.35, 6.92, 44.29], [-4.55, 8.02, 41.55], [-4.35, 4.46, 41.55], [1.12, 9.92, 41.34], [-1.22, 9.16, 41.34], [-4.45, 6.24, 40.04], [-3.53, 3.02, 39.87], [-0.98, 7.26, 39.86], [-2.25, 10.64, 39.69], [-1.85, 3.97, 38.4], [-2.65, 6.3, 38.39], [-3.75, 9.67, 38.17], [-5.16, 2.8, 38.17], [-2.91, 1.72, 35.43], [-1.53, 8.55, 35.49], [-4.88, 7.4, 35.19], [-4.05, 5.09, 35.2], [-0.04, 9.53, 33.97], [-3.17, 8.36, 33.79], [-5.74, 4.12, 33.78], [-2.27, 5.13, 33.54], [-3.42, 10.26, 32.33], [-1.09, 11.0, 32.35], [-2.15, 3.36, 32.01], [-2.36, 6.95, 32.07]], "largest_force_eV_per_A": 0.018}, "run_times": ["structure search with the learned potential PET-MAD and D3 (156 atoms): 446 s on 16 vCPUs (AMD EPYC).", "r²SCAN+rVV10 potentials and edges of a bulk crystal in our DFT code, 2 runs (6 to 24 atoms): 5 to 32 s each on 16 vCPUs (AMD EPYC, Intel Xeon).", "HSE06 band edges of a bulk crystal in our DFT code (6 atoms): 13 s on 16 vCPUs (AMD EPYC).", "HSE06 band edges of a bulk crystal in our DFT code (24 atoms): 33 s on 60 vCPUs (Intel Xeon).", "r²SCAN+rVV10 relaxation of a slab in our DFT code, 3 runs (60 to 156 atoms): 45 to 454 s each on 16 vCPUs (AMD EPYC).", "r²SCAN+rVV10 single point of a slab in our DFT code, 3 runs (60 to 156 atoms): 49 to 249 s each on 16 vCPUs (AMD EPYC)."]}